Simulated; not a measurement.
{"reaction": "Co(tmeda)Cl2 + CH3 → Co(CH3N(CH2)CH2CH2N(CH3)CH3)Cl2 + CH4", "what": "Abstraction in the gas: CH3 takes H from C.", "abbreviations": {"tmeda": "tetramethylethylenediamine, C6H16N2"}, "about": "One reaction of two uncharged molecules in the gas. The first is a precursor for atomic layer or chemical vapour deposition, a fragment of one or the product of its earlier exchanges, and the other a co-reactant, etchant, by-product or radical that it may meet. Such reactions run where doses overlap, and are only analogues of those on a surface. The reaction was listed by rule, so the same pair may react faster in another way, and its molecules may never have been made. Each is taken as a monomer, though some, such as BH3 and many of Al's, dimerise. Formulas show which atoms are joined, and no multiple bonds.", "method": {"program": "PySCF 2.15.1, in Gaussian basis sets with density fitting. Elements beyond Kr have scalar-relativistic core potentials, and lighter ones no relativity.", "search": "The learned potential OrbMol-v2 searched each molecule's shapes, conformers and spins. It sought the path from random guesses with the bonds half made, and by drawing the free molecules together, and followed each saddle down on both sides. Isomers of one complex are taken to interconvert freely.", "structures": "The lowest few forms of each molecule and the lowest path's saddles were relaxed in ωB97X-D3(BJ), in def2-TZVP with def2-SVP on C and H. So were that path's intermediates, and the reactants' complex and the deepest one where the potential binds them by over 34 kJ/mol, in one whole spin. That functional also gave the harmonic vibrations (by finite differences), the dipoles, the Mayer bond orders and the Hirshfeld charges, whose free atoms are spherical, spin-restricted Hartree–Fock ones.", "energies": "Single points on those structures in def2-TZVPD, with no counterpoise correction. ωB97M-V is the main method, and each molecule has the spin that is lowest in it. Open shells are unrestricted, and so is a singlet saddle, pair's complex or molecule with a partly filled d shell, where ωB97X-D3(BJ) finds that lower. Those states were tested for stability only in that functional, from which the others start. The d⁰ molecules of Cr, Ru and Os were tested too, unless a doubt says otherwise, but are taken as open shells only where all four functionals prefer that by 8 kJ/mol or more, since exact exchange favours it. Other singlet molecules are restricted and untested. r²SCAN has no exact exchange, and usually puts barriers too low. Spin–orbit coupling is left out, but for the levels of free O, OH and halogen atoms, which are from separate first-order PBE0 runs in our DFT code.", "thermal_terms": "Ideal gases at 1 bar, of rigid rotors with unscaled harmonic vibrations, each in one conformer. The entropy of modes under about 100 cm⁻¹ is damped by Grimme's formula. All the methods share these terms.", "rates": "Transition-state theory from the free reactants over each saddle, with Eckart's tunnelling. That is in series with their meeting, as hard spheres 5 Å across, and with the products' parting, by detailed balance with such a meeting (or for a single product, with its falling apart at kT/h). They're forward rates, in the limit of high pressure, with any complex in a steady state. An error of 10 kJ/mol changes one eightfold at 300 °C. The shared entropies' error can be tenfold too, and isn't in the spread."}, "known_errors": ["Against measurements on small molecules, ωB97M-V missed three of our five marks. Its reaction enthalpies are off by 7 kJ/mol on average (8%) in 27 cases with no transition metal, which passed, and by 20 (24%) in 14 with one, which missed. Its 16 rates of abstraction are off threefold on average, which passed. Its 12 other rates are off twentyfold, and their changes between like cases by 106%, which missed. The worst are its only two of transition metals: Ti(NMe2)4 with NH3 is ten million times too slow, for no known reason, and Fe(CO)4 with H2, which changes spin, 20,000 times too fast. Its 20 activation energies are off by 7 kJ/mol (42%), which missed. In that order CCSD(T), which lacks that Ti case, is off by 6%, 16%, elevenfold, eightfold and 21%. Four more cases have no calculated rate. Nearly all the rates are of silanes and germanes, and none is of Mo, W, Ru, Rh or Ir, nor of an exchange between centres, a silylation, an addition to an oxo or a transfer of O.", "In 47 random cases with a rate, most of them small, a separate search from other random starts gave one over ten times higher in 1 (2%), by 300,000 times, and over ten times lower in 2.", "DFT refines only the potential's lowest saddle for a stage, unless that fails. "], "molecules": {"Co(tmeda)Cl2": {"spin": "quartet", "reacting_bonds": ["C–H 1.10 Å, order 0.95"], "charges_e": ["Co +0.26", "C -0.06"], "dipole_D": 8.75, "symmetry_number": 2}, "CH3": {"spin": "doublet", "dipole_D": 0.0, "symmetry_number": 6}, "Co(CH3N(CH2)CH2CH2N(CH3)CH3)Cl2": {"spin": "triplet", "charges_e": ["Co +0.19"], "dipole_D": 9.77, "symmetry_number": 1}, "CH4": {"spin": "singlet", "reacting_bonds": ["C–H 1.10 Å, order 1.00"], "dipole_D": 0.0, "symmetry_number": 12}}, "reaction_enthalpy_at_298_K_kJ_mol": {"ωB97M-V": -73.9, "PW6B95-D3(BJ)": -90.3, "PBE0-D3(BJ)": -78.5, "r²SCAN-D4": -108.2, "range": "34.3 kJ/mol, 39% of their mean size", "signs": "agree"}, "of_which_zero_point_kJ_mol": 7.6, "reaction_entropy_at_298_K_J_mol_K": -15.5, "ωB97M-V_reaction_free_energy_at_1_bar_kJ_mol": {"100 °C": -68.2, "200 °C": -66.5, "300 °C": -64.8, "400 °C": -63.0}, "paths": [{"whole_spin": "triplet", "tries": 208, "path": "The lowest found. A lower one may exist.", "stages": [{"imaginary_mode_cm-1": "1850i", "enthalpy_over_the_free_reactants_at_298_K_kJ_mol": {"ωB97M-V": 45.9, "PW6B95-D3(BJ)": 34.8, "PBE0-D3(BJ)": 32.2, "r²SCAN-D4": 31.8, "range": "14.1 kJ/mol, 39% of their mean size", "signs": "agree"}, "of_which_zero_point_kJ_mol": -3.0, "entropy_at_298_K_J_mol_K": -146.2, "parting": ["C–H 1.34 Å, order 0.50"], "forming": ["C–H 1.35 Å, order 0.55"], "charge_on_the_first_reactants_atoms_e": 0.0, "spin_on_them": 2.49, "structure_Å": "Co 0.00 0.00 0.00; C 0.77 -2.84 -0.60; H 0.99 -2.98 0.46; H 1.32 -3.60 -1.19; H -0.31 -2.96 -0.74; N 1.17 -1.48 -1.00; C 2.60 -1.27 -0.73; H 2.78 -1.38 0.35; H 3.21 -2.01 -1.28; H 2.91 -0.26 -1.01; C 0.86 -1.23 -2.43; H 1.63 -1.68 -3.08; H -0.09 -1.74 -2.66; C 0.73 0.26 -2.72; H 1.67 0.77 -2.47; H 0.54 0.42 -3.80; N -0.34 0.88 -1.91; C -0.21 2.32 -1.83; H 0.79 2.62 -1.49; H -1.01 2.70 -0.82; H -0.56 2.85 -2.73; C -1.68 0.52 -2.41; H -1.84 -0.56 -2.38; H -1.82 0.89 -3.44; H -2.44 0.97 -1.76; Cl 1.42 1.32 1.08; Cl -1.87 -0.97 0.67; C -1.77 2.96 0.26; H -2.13 1.98 0.61; H -1.07 3.43 0.96; H -2.56 3.63 -0.10"}], "lowest_complexes_found": [{"what": "the reactants' complex", "enthalpy_over_the_free_reactants_at_298_K_kJ_mol": {"ωB97M-V": -42.2, "PW6B95-D3(BJ)": -52.1, "PBE0-D3(BJ)": -43.7, "r²SCAN-D4": -69.5, "range": "27.3 kJ/mol, 53% of their mean size", "signs": "agree"}, "entropy_at_298_K_J_mol_K": -167.2, "parting": ["C–H 1.10 Å, order 0.95"], "forming": ["C–H 2.90 Å, order 0.00"], "other_bonds_between_the_two": ["Co–C 1.99 Å, order 0.88"], "charge_on_the_first_reactants_atoms_e": 0.02, "spin_on_them": 2.33}]}], "rates": {"°C": [100, 200, 300, 400], "log10_rate_constant_cm3_per_molecule_and_s": {"ωB97M-V": [-19.4, -18.4, -17.6, -17.0], "PW6B95-D3(BJ)": [-17.9, -17.2, -16.6, -16.1], "PBE0-D3(BJ)": [-17.6, -16.9, -16.4, -15.9], "r²SCAN-D4": [-17.5, -16.9, -16.3, -15.9], "range": [1.9, 1.5, 1.3, 1.1]}, "ωB97M-V_log10_chance_per_collision": [-10.1, -9.2, -8.5, -7.9], "ωB97M-V_limited_at_300_°C_by": "a saddle", "ωB97M-V_tunnelling_factor_at_the_highest_saddle": [14.0, 4.5, 2.7, 2.0]}, "doubts": ["Some of these results are doubtful; see the notes after them."], "notes_on_the_results": {"doubts": ["Co(CH3N(CH2)CH2CH2N(CH3)CH3)Cl2 mixes spins (⟨S²⟩ is 2.30 in ωB97M-V, for 2), so one determinant describes it poorly, and nothing was projected out.", "The triplet saddle mixes spins (⟨S²⟩ is 3.01 in ωB97M-V, for 2), so one determinant describes it poorly, and nothing was projected out.", "A complex mixes spins (⟨S²⟩ is 2.27 in ωB97M-V, for 2), so one determinant describes it poorly, and nothing was projected out."]}, "run_times": ["search over shapes, conformers and spins, with the learned potential OrbMol-v2, 2 runs (26 to 27 atoms): 89 to 238 s each on 16 vCPUs (AMD EPYC).", "ωB97X-D3(BJ) relaxations and vibrations, and single points in four functionals, in PySCF, 2 runs (26 to 27 atoms): 9,839 to 10,588 s each on 16 vCPUs (AMD EPYC).", "search over shapes, conformers and spins, with the learned potential OrbMol-v2, 2 runs (4 to 5 atoms): 9 to 13 s each on 4 vCPUs (AMD EPYC, Intel Xeon).", "ωB97X-D3(BJ) relaxations and vibrations, and single points in four functionals, in PySCF, 2 runs (4 to 5 atoms): 15 to 17 s each on 4 vCPUs (AMD EPYC).", "search for a reaction's path, with the learned potential OrbMol-v2, 2 runs (31 atoms): 1,911 to 1,976 s each on 16 vCPUs (AMD EPYC).", "ωB97X-D3(BJ) saddle search and vibrations, and single points in four functionals, in PySCF (31 atoms): 11,992 s on 16 vCPUs (Intel Xeon).", "ωB97X-D3(BJ) relaxation of a complex, its vibrations, and single points in four functionals, in PySCF (31 atoms): 7,700 s on 16 vCPUs (AMD EPYC)."]}